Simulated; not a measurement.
{"series": "N₂ molecules in amorphous InGaZnO₄", "what_changes": "the site", "about": "These values are gathered from the members' own records, and the series may have further members that aren't given here. A pair of members is compared in the methods that have both. The methods disagree on it if two put it in opposite orders, each by more than any stated margin, and it's otherwise too close to tell if one is within that margin. Signs are counted likewise. A percentage is null where the mean size is within the margin. Agreement between methods doesn't show that they're right.", "quantities": [{"quantity": "the barrier of the lowest hop found at charge 0 (N₂ moves to another place), in eV"}, {"quantity": "the formation energy at charge 0, in eV", "methods_and_checks": ["Plane-wave PAW DFT in our DFT code, in periodic amorphous cells of about 72 metal atoms that a learned potential quenched and r²SCAN relaxed. r²SCAN found the structures, and the hybrids are single points there. DD-PBE0 has 1/ε∞ of exact exchange, and HISS is a double range-separated hybrid. Each site is an O that was chosen beside its cell's widest void. \"HSE06, relaxed\" is no single point, but has each structure converged again in HSE06. At each charge DFT relaxed starting structures about the site. Where a first round of those gave a form of the wanted sort, with an even number of electrons, a learned potential proposed more. The lowest form of that sort was taken, which needn't be the lowest in the cell. Where hops were searched, it then settled, step by step, into any lower minimum that it reaches with its charge kept, either over less than 0.2 eV or, if that minimum is no hop away, by a way no higher than its lowest hop. The film wasn't annealed about it. Only whole, neutral N₂ was searched. The first starts lay within about 3.5 Å of the chosen O, and were followed wherever they relaxed to. No dispersion correction was added, which would lower a molecule's energy in the film. Its turning and rattling are treated as harmonic vibrations, which is crude in a wide void. A formation energy counts from the free molecule at rest. A site that has no such form, as one that traps nothing, has no value. At 30 sites of ten such defects in three compositions, r²SCAN's search was repeated with up to twice the starts and other random shakes. Of their 55 forms, 51 kept their energy within 0.05 eV. The other four differed by 0.3 to 0.5 eV (20 to 35% of r²SCAN's mean gap), two each way, so a search can miss a lower form. In cells four times as large, relaxed again in r²SCAN at the lower cutoff and with no new search, 55 formation energies moved by 0.13 eV, and 39 levels by 0.12 (root mean squares; both about 9% of that gap). Those of charged added O, of two holes and of two trapped electrons moved by up to 0.5. At the same structures, 16 r²SCAN levels differed in VASP by 0.04 eV, and 47 formation energies by 0.08 (root mean squares; 3 and 6% of that gap). No energy or level of this defect in an amorphous film was compared with a measurement, so those and their trends with composition are unchecked."], "members": [{"member": "cell 1, site 133", "r²SCAN": -0.01, "HSE06": 0.28, "DD-PBE0": 0.26, "HISS": 0.19, "HSE06, relaxed": 0.27}, {"member": "cell 2, site 86", "r²SCAN": 1.02, "HSE06": 1.44, "DD-PBE0": 1.42, "HISS": 1.38, "HSE06, relaxed": 1.43}, {"member": "cell 3, site 118", "note": "Its defect led to a lower form of the cell.", "r²SCAN": 0.48, "HSE06": 0.81, "DD-PBE0": 0.78, "HISS": 0.66, "HSE06, relaxed": 0.81}, {"member": "cell 4, site 75", "r²SCAN": 0.36, "HSE06": 0.7, "DD-PBE0": 0.67, "HISS": 0.56, "HSE06, relaxed": 0.69}, {"member": "cell 5, site 86", "r²SCAN": 1.19, "HSE06": 1.6, "DD-PBE0": 1.57, "HISS": 1.45, "HSE06, relaxed": 1.6}, {"member": "cell 6, site 111", "r²SCAN": 1.45, "HSE06": 1.85, "DD-PBE0": 1.8, "HISS": 1.65, "HSE06, relaxed": 1.84}, {"member": "cell 7, site 95", "note": "A form of it settled lower while its hops were searched.", "r²SCAN": 1.05, "HSE06": 1.41, "DD-PBE0": 1.36, "HISS": 1.25, "HSE06, relaxed": 1.42}, {"member": "cell 8, site 85", "r²SCAN": 1.09, "HSE06": 1.51, "DD-PBE0": 1.48, "HISS": 1.4, "HSE06, relaxed": 1.51}], "agreement": {"margin": 0.05, "all methods": {"on_each_member's_sign": {"agree": 7, "disagree": 0, "too_close_to_tell": 1}, "on_each_pair's_order": {"agree": 24, "disagree": 0, "too_close_to_tell": 4}}, "HSE06 against r²SCAN": {"on_each_member's_sign": {"agree": 7, "disagree": 0, "too_close_to_tell": 1}, "on_each_pair's_order": {"agree": 26, "disagree": 0, "too_close_to_tell": 2}, "mean_difference": 0.371, "mean_absolute_difference_as_percent_of_the_mean_size": 44.7, "mean_absolute_difference_in_changes_between_members_as_percent_of_their_mean_size": 9.9}, "DD-PBE0 against r²SCAN": {"on_each_member's_sign": {"agree": 7, "disagree": 0, "too_close_to_tell": 1}, "on_each_pair's_order": {"agree": 26, "disagree": 0, "too_close_to_tell": 2}, "mean_difference": 0.339, "mean_absolute_difference_as_percent_of_the_mean_size": 40.8, "mean_absolute_difference_in_changes_between_members_as_percent_of_their_mean_size": 9.9}, "HISS against r²SCAN": {"on_each_member's_sign": {"agree": 7, "disagree": 0, "too_close_to_tell": 1}, "on_each_pair's_order": {"agree": 24, "disagree": 0, "too_close_to_tell": 4}, "mean_difference": 0.239, "mean_absolute_difference_as_percent_of_the_mean_size": 28.7, "mean_absolute_difference_in_changes_between_members_as_percent_of_their_mean_size": 12.3}, "HSE06, relaxed against r²SCAN": {"on_each_member's_sign": {"agree": 7, "disagree": 0, "too_close_to_tell": 1}, "on_each_pair's_order": {"agree": 26, "disagree": 0, "too_close_to_tell": 2}, "mean_difference": 0.367, "mean_absolute_difference_as_percent_of_the_mean_size": 44.2, "mean_absolute_difference_in_changes_between_members_as_percent_of_their_mean_size": 10.1}}}]}